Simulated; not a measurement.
{"material": "amorphous Si₇₀Y₂₅Sr₅ oxide", "family": "silicate, aluminate and oxynitride glasses", "design": {"Al": 0, "Mg": 0, "Sr": 5, "La": 0, "Y": 25, "Sc": 0, "Ta": 0, "Ti": 0, "nitrogen": 0}, "nominal_atomic_percent": {"Si": 24.78, "Y": 8.85, "Sr": 1.77, "O": 64.6}, "method": "One small cell of this glass, which a learned potential quenched from the melt. r²SCAN in the DFT code relaxed the atoms without spin, in a cell whose volume the potential had set, and HSE06 was run on the result. A gap lies between a cell's highest filled and lowest empty levels at Γ, so tail and defect states count. The formation energy is from the elements' crystals and O₂ and N₂ molecules, with no correction. The quench is many orders of magnitude faster than any real melt's, and the glass has no hydrogen or pores, so a deposited film may be denser or lighter. This composition may crystallise or unmix when it is really melted.", "check_against_measurements": "None of these values has been checked against measurements.", "atoms_in_the_cell": {"O": 51, "Si": 20, "Sr": 2, "Y": 6}, "shows_crystalline_order": false, "formation_energy_ev_per_atom": -3.14, "r2scan_gap_ev": 5.068, "hse06_gap_ev": 6.146, "relaxation": {"converged": true, "steps": 9, "energy_change_ev": -0.112, "largest_force_left_ev_per_angstrom": 0.037}, "structure_from_the_learned_potential": {"cubic_cell_side_angstrom": 10.421, "positions_angstrom": {"O": [[4.559, 8.272, 8.928], [6.747, 3.014, 2.482], [3.445, 10.344, 7.851], [5.434, 5.863, 8.638], [6.481, 3.432, 8.215], [8.866, 2.775, 7.306], [2.176, 2.184, 4.327], [1.807, 0.02, 5.823], [10.16, 8.973, 6.32], [1.339, 8.066, 8.198], [0.504, 0.459, 8.176], [0.747, 8.796, 3.176], [0.174, 3.475, 5.464], [2.562, 4.594, 5.569], [3.685, 6.657, 6.881], [8.165, 2.689, 4.749], [0.411, 4.607, 0.752], [7.919, 7.489, 8.915], [1.355, 4.519, 3.295], [6.876, 10.241, 4.679], [2.966, 6.247, 9.466], [3.958, 3.687, 8.632], [1.24, 3.795, 8.778], [3.574, 6.544, 4.188], [0.815, 7.826, 0.558], [9.778, 0.928, 5.727], [8.559, 7.368, 4.637], [8.357, 2.552, 9.882], [9.975, 6.491, 7.507], [2.692, 10.37, 1.166], [2.576, 2.221, 7.055], [4.529, 9.026, 4.361], [9.602, 0.565, 2.891], [1.541, 2.147, 1.597], [10.173, 0.249, 0.345], [8.609, 4.924, 8.843], [9.268, 3.883, 2.672], [7.539, 0.162, 1.146], [7.62, 5.872, 6.604], [5.664, 0.152, 9.439], [5.966, 7.002, 4.965], [5.334, 7.223, 2.352], [4.394, 0.841, 5.544], [5.693, 9.487, 6.878], [7.28, 5.026, 4.059], [10.139, 6.402, 2.488], [9.027, 8.674, 1.803], [1.41, 6.999, 5.699], [4.27, 2.191, 1.33], [2.476, 1.758, 9.687], [5.729, 4.109, 0.182]], "Si": [[9.076, 10.332, 1.487], [7.429, 6.334, 5.049], [8.371, 6.318, 7.972], [8.066, 3.416, 8.543], [0.535, 7.636, 6.883], [4.929, 9.752, 8.289], [5.448, 9.998, 5.33], [4.086, 6.762, 8.456], [0.099, 4.85, 2.317], [3.096, 0.813, 6.494], [9.349, 2.533, 5.804], [2.887, 1.551, 0.886], [0.378, 0.049, 6.664], [2.561, 2.942, 8.497], [1.596, 3.628, 4.657], [0.086, 7.895, 2.014], [4.888, 7.507, 3.859], [2.822, 6.192, 5.591], [5.379, 4.307, 9.066], [7.859, 3.614, 3.449]], "Sr": [[4.854, 4.579, 2.344], [6.593, 8.308, 0.342]], "Y": [[0.898, 6.002, 9.524], [0.113, 2.513, 10.329], [8.799, 9.441, 4.374], [1.508, 9.631, 9.737], [6.36, 1.887, 0.538], [1.47, 0.485, 3.178]]}}, "structure_relaxed_by_dft": {"cubic_cell_side_angstrom": 10.421, "positions_angstrom": {"O": [[4.548, 8.226, 8.929], [6.757, 2.986, 2.492], [3.484, 10.342, 7.895], [5.41, 5.813, 8.544], [6.474, 3.367, 8.208], [8.894, 2.771, 7.32], [2.158, 2.209, 4.317], [1.841, 0.008, 5.867], [10.154, 9.003, 6.347], [1.358, 8.048, 8.2], [0.506, 0.459, 8.193], [0.794, 8.791, 3.151], [0.162, 3.527, 5.462], [2.557, 4.624, 5.536], [3.624, 6.681, 6.87], [8.162, 2.695, 4.763], [0.386, 4.614, 0.747], [7.849, 7.488, 8.907], [1.323, 4.522, 3.284], [6.894, 10.252, 4.703], [2.984, 6.191, 9.468], [3.968, 3.628, 8.74], [1.25, 3.797, 8.764], [3.503, 6.626, 4.174], [0.794, 7.814, 0.55], [9.833, 0.958, 5.723], [8.483, 7.401, 4.637], [8.375, 2.556, 9.877], [9.932, 6.531, 7.531], [2.717, 10.382, 1.161], [2.607, 2.217, 7.066], [4.571, 9.047, 4.332], [9.639, 0.574, 2.896], [1.563, 2.16, 1.597], [10.231, 0.255, 0.38], [8.562, 4.927, 8.83], [9.255, 3.872, 2.669], [7.584, 0.2, 1.153], [7.599, 5.861, 6.59], [5.687, 0.08, 9.469], [5.905, 6.967, 4.967], [5.316, 7.212, 2.348], [4.422, 0.83, 5.579], [5.695, 9.436, 6.879], [7.284, 5.037, 4.031], [10.107, 6.406, 2.496], [9.036, 8.687, 1.821], [1.344, 6.994, 5.697], [4.276, 2.212, 1.235], [2.417, 1.725, 9.685], [5.831, 4.158, 0.157]], "Si": [[9.111, 10.336, 1.499], [7.384, 6.333, 5.044], [8.32, 6.323, 7.971], [8.06, 3.408, 8.541], [0.507, 7.648, 6.9], [4.957, 9.698, 8.303], [5.47, 9.987, 5.343], [4.071, 6.73, 8.431], [0.07, 4.856, 2.314], [3.131, 0.793, 6.534], [9.36, 2.55, 5.805], [2.891, 1.556, 0.869], [0.402, 0.067, 6.68], [2.57, 2.918, 8.514], [1.581, 3.647, 4.649], [0.09, 7.893, 2.023], [4.863, 7.511, 3.847], [2.776, 6.231, 5.57], [5.406, 4.285, 9.056], [7.852, 3.613, 3.457]], "Sr": [[4.869, 4.594, 2.289], [6.607, 8.34, 0.375]], "Y": [[0.904, 6.011, 9.507], [0.142, 2.516, 10.32], [8.811, 9.456, 4.404], [1.529, 9.628, 9.749], [6.382, 1.89, 0.525], [1.483, 0.485, 3.146]]}}, "run_times": ["a learned potential's quench at 7 K/ps in LAMMPS, 4 melts to a run, 4 runs (399 to 401 atoms): 4,048 to 4,211 s each on 4 vCPUs (AMD EPYC).", "a learned potential's quench of 6 small cells in LAMMPS (82 atoms): 194 s on 4 vCPUs (AMD EPYC).", "r²SCAN relaxation, 6 runs (79 to 82 atoms): 34 to 82 s each on 16 vCPUs (Intel Xeon).", "r²SCAN single point, 6 runs (79 to 82 atoms): 6 to 18 s each on 16 vCPUs (AMD EPYC, Intel Xeon).", "HSE06 single point, 6 runs (79 to 82 atoms): 15 to 42 s each on 16 vCPUs (AMD EPYC, Intel Xeon)."]}